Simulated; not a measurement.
{"formula": "Mn2WSe4", "space_group": "P1", "property": "orbital make-up of the electronic states", "method": {"name": "r²SCAN, with Löwdin's projections of the states", "program": "our DFT code", "known_error": "In our tests on 61 crystals, our DFT code and VASP agreed within 0.05 eV on a centre and 1 point on a share nine times in ten, but another choice of orbitals often changes a share by 10 to 60% of itself, and typically moves a centre by 0.1 eV, or by 0.3 for an early metal's d and 0.7 for a metal's p."}, "notes": ["Our DFT code projects the states on free atoms' orbitals, made orthogonal by Löwdin's method, and our own script averages over energy, so counts and shares are approximate.", "A shell's centre is the mean energy of the middle 80% of its filled states, over all its element's atoms, and its marks are the means around their 10% and 90% points. Its count includes its share of the bonds, so a formally empty shell has one too.", "Energies are from the Fermi level, and states are counted down to −12 eV, or −17 for W 5d and Se 4p. A shell may have gaps between its marks, so its centre is a mean and needn't be a level. Weight in a distant band can pull a mark far out, and the centre too.", "Densities of states are of both spins, and are converged to about 5%, except beside narrow peaks and in dips. Those at the Fermi level are averaged over about 0.1 eV, so beside a steep edge they take in its tail.", "The rest of the states lies in shells that aren't named, such as most elements' outer s, or in no orbital, as between the atoms. Most metals' empty p shells aren't projected on, so their neighbours' counts and shares take in part of that weight.", "These states are calculated without spin–orbit coupling, which would split Se 4p and W 5d.", "The remaining notes are on the crystal's structure and ground state.", "Without a U, r²SCAN can turn an insulating sulfide or selenide with moments into a metal, as r²SCAN did GaV₄S₈ in our tests, though most such metals had no gap in HSE06 either.", "r²SCAN can give a metal moments that are too large, or that the real one lacks, and can choose the wrong order."], "caution": "The crystal's structure or ground state is in some doubt; see the notes after the results.", "structure": {"cell": {"a": 6.635, "b": 6.752, "c": 6.89, "alpha": 93.03, "beta": 92.02, "gamma": 94.26}, "sites": [["W", "1a", 0, 0, 0], ["W", "1a", 0.3007, 0.8087, 0.8709], ["Mn", "1a", 0.1019, 0.4368, 0.8191], ["Mn", "1a", 0.1435, 0.6932, 0.204], ["Mn", "1a", 0.7529, 0.6444, 0.9686], ["Mn", "1a", 0.9484, 0.7898, 0.6232], ["Se", "1a", 0.1716, 0.0956, 0.6804], ["Se", "1a", 0.2639, 0.6111, 0.5491], ["Se", "1a", 0.3337, 0.0119, 0.1944], ["Se", "1a", 0.4065, 0.5049, 0.0445], ["Se", "1a", 0.6727, 0.9599, 0.7915], ["Se", "1a", 0.7755, 0.4639, 0.6478], ["Se", "1a", 0.8236, 0.8523, 0.2816], ["Se", "1a", 0.9323, 0.3676, 0.1273]], "relaxed_in": "r²SCAN", "starting_structure": "a guess, made by putting other elements into a known structure and scaling its cell"}, "values": {"filled_shells": {"W 5d": {"electrons_per_atom": 5.0, "centre_eV": -3.26, "lower_mark_eV": -7.3, "upper_mark_eV": -0.8}, "Mn 3d": {"electrons_per_atom": 5.5, "centre_eV": -3.27, "lower_mark_eV": -5.1, "upper_mark_eV": -1.3}, "Se 4p": {"electrons_per_atom": 4.5, "centre_eV": -3.75, "lower_mark_eV": -6.0, "upper_mark_eV": -1.5}}, "states_at_the_fermi_level_per_eV_per_atom": 0.25, "mean_states_per_eV_per_atom_in_ranges_from_the_fermi_level": {"−1.5 to 0 eV": 0.41, "−0.3 to 0 eV": 0.21, "0 to 0.3 eV": 0.49, "0 to 1.5 eV": 0.56}, "shares_at_the_fermi_level_percent": {"Se 4p": 37, "Mn 3d": 35, "W 5d": 23, "the rest": 5}, "states_at_the_fermi_level_per_eV_per_atom_of_its_element": {"W 5d": 0.4, "Mn 3d": 0.3, "Se 4p": 0.16}}, "ground_state": {"method": "r²SCAN", "program": "our DFT code", "energy_above_hull_meV_per_atom": 258, "magnetic_order": "antiferromagnetic"}, "notes_on_the_results": {"notes": ["Within 1.5 eV of the Fermi level the density of states, per eV and atom and averaged over about 0.1 eV, is highest (0.86) at the upper end of that range. Within 1.5 eV of the Fermi level it is lowest (0.21) at −0.10 eV.", "The remaining notes are on the crystal's structure and ground state.", "Against the structure on which the magnetic orders were first compared, the lowest one's relaxation strains the crystal by up to 1.4% and shifts atoms by up to 0.10 Å."]}, "run_times": {"this_property": ["Our DFT code, r²SCAN single point with density of states (28 atoms, 90 k-points, 500-point k-mesh for the density of states, spin-polarised): 17 min on 16 vCPUs (AMD EPYC)."]}}